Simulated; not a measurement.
{"formula": "Sr3Ag4Sn4", "space_group": "Immm", "property": "orbital make-up of the electronic states", "method": {"name": "r²SCAN, with Löwdin's projections of the states", "program": "our DFT code", "known_error": "In our tests on 61 crystals, our DFT code and VASP agreed within 0.05 eV on a centre and 1 point on a share nine times in ten, but another choice of orbitals often changes a share by 10 to 60% of itself, and typically moves a centre by 0.1 eV, or by 0.3 for an early metal's d and 0.7 for a metal's p."}, "notes": ["Our DFT code projects the states on free atoms' orbitals, made orthogonal by Löwdin's method, and our own script averages over energy, so counts and shares are approximate.", "A shell's centre is the mean energy of the middle 80% of its filled states, over all its element's atoms, and its marks are the means around their 10% and 90% points. Its count includes its share of the bonds, so a formally empty shell has one too.", "Energies are from the Fermi level, and states are counted down to −12 eV, or −17 for Sn 5s and Sn 5p. A shell may have gaps between its marks, so its centre is a mean and needn't be a level. Weight in a distant band can pull a mark far out, and the centre too.", "Densities of states are of both spins, and are converged to about 5%, except beside narrow peaks and in dips. Those at the Fermi level are averaged over about 0.1 eV, so beside a steep edge they take in its tail.", "The rest of the states lies in shells that aren't named, such as most elements' outer s, or in no orbital, as between the atoms. Most metals' empty p shells aren't projected on, so their neighbours' counts and shares take in part of that weight.", "The empty d shell of Sr is projected on for the shares, and not for the counts.", "The d shell of Sr is wide enough to take in part of the neighbours' states, so its weight at the Fermi level can be too high.", "These states are calculated without spin–orbit coupling, which would split Sn 5p."], "structure": {"cell": {"a": 4.624, "b": 4.773, "c": 27.667}, "sites": [["Sr", "2a", 0, 0, 0], ["Sr", "4j", 0.5, 0, 0.3485], ["Ag", "4i", 0, 0, 0.2514], ["Ag", "4j", 0.5, 0, 0.097], ["Sn", "4i", 0, 0, 0.4492], ["Sn", "4j", 0.5, 0, 0.1952]], "relaxed_in": "r²SCAN", "starting_structure": "a guess, made by putting other elements into a known structure and scaling its cell"}, "values": {"filled_shells": {"Ag 4d": {"electrons_per_atom": 9.8, "centre_eV": -5.0, "lower_mark_eV": -5.5, "upper_mark_eV": -4.3}, "Sn 5s": {"electrons_per_atom": 1.6, "centre_eV": -7.34, "lower_mark_eV": -8.7, "upper_mark_eV": -2.8}, "Sn 5p": {"electrons_per_atom": 3.6, "centre_eV": -2.02, "lower_mark_eV": -5.2, "upper_mark_eV": -0.4}}, "states_at_the_fermi_level_per_eV_per_atom": 0.4, "mean_states_per_eV_per_atom_in_ranges_from_the_fermi_level": {"−1.5 to 0 eV": 0.52, "−0.3 to 0 eV": 0.45, "0 to 0.3 eV": 0.42, "0 to 1.5 eV": 0.33}, "shares_at_the_fermi_level_percent": {"Sn 5p": 58, "Sr 4d": 24, "Ag 4d": 7, "Sn 5s": 3, "the rest": 9}, "states_at_the_fermi_level_per_eV_per_atom_of_its_element": {"Sr 4d": 0.36, "Ag 4d": 0.075, "Sn 5s": 0.029, "Sn 5p": 0.64}}, "ground_state": {"method": "r²SCAN", "program": "our DFT code", "energy_above_hull_meV_per_atom": 30, "magnetic_order": "none"}, "notes_on_the_results": {"notes": ["Within 1.5 eV of the Fermi level the density of states, per eV and atom and averaged over about 0.1 eV, is highest (0.63) at −0.60 eV. It stays above half of that from −2.68 to +0.58 eV, which reaches beyond those 1.5 eV. Within 1.5 eV of the Fermi level it is lowest (0.25) at +0.95 eV."]}, "run_times": {"this_property": ["Our DFT code, r²SCAN single point with density of states, 2 runs (11 atoms, 8×8×8 k-mesh, 15×15×15 k-mesh for the density of states): 61 to 63 s each on 16 vCPUs (AMD EPYC).", "Of these, the runs added for the analysis of the shells (methods run: r²SCAN) used 17 vCPU-minutes.", "Of these, the runs added for the analysis of the Fermi level (methods run: r²SCAN) used 16 vCPU-minutes.", "A calculation may also rest on runs that weren't added for it."]}}